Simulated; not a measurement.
{"material": "C222₁ Y₃TaO₇(010) on Pna2₁ CdP₂(100)", "family": "junctions of semiconductors and insulators", "design": {"substrate": "CdP2", "film": "Y3TaO7", "fit": 1}, "method": "One abrupt interface between two stoichiometric slabs in vacuum, at 0 K, with the film strained to the substrate. Indices are on the axes of each space group's standard setting. Each crystal was relaxed beforehand in r²SCAN+rVV10 in VASP. The learned potential PET-MAD ranked its faces and endings, and with D3 chose the arrangement, and but for magnetic metals and some other magnets set the film's thinning and inner displacements and each slab's far face, which DFT holds as they are. r²SCAN+rVV10 in our DFT code (PAW, 480 eV, dipole correction) relaxed up to 6 Å on each side of the interface, and the same atoms of each slab alone, for up to three pairs of endings. The values are those of the pair with the highest work of separation less the cost of its two cuts, which is the potential's less what the bare slabs gain in DFT. Band edges are those of the unstrained bulk crystals in HSE06, plus any spin–orbit shift from r²SCAN in VASP, lined up by the atoms' potentials in each slab's middle, and followed to the interface along any field there.", "check_against_measurements": {"summary": "The valence offsets were compared with published measurements on 103 pairs, whatever face was measured, and the conduction offsets on 40, many of them derived from measured gaps. They were 0.91 and 0.93 eV off (root mean square). Half of the valence offsets were within 0.38 eV, but 19 missed by over 1 eV, and the worst by 3.9 eV. Sorted afterwards, those with a face that is said to be made neutral by a partly filled plane, or with a warning of a field, did no better than predicting no change, and those with a gap of over 6 eV were about 1.2 eV off. The work and the dipole are unchecked. About a fifth of the library was added after this comparison: most of its magnets, ordered alloys and semimetals, every crystal of over 24 atoms, and those with Pr, Nd or a noble gas.", "properties": {"valence offset": {"bar": "missed, with a mean error in a change of 0.92 eV, against a bar of 0.35 and 1.76 for predicting no change", "least_change_taken_as_resolved": "0.95 eV"}, "conduction offset": {"bar": "missed, with a mean error in a change of 0.70 eV, against a bar of 0.35 and 1.42 for predicting no change", "least_change_taken_as_resolved": "0.95 eV"}}}, "known_limit": "An outer plane is only partly filled on Y₃TaO₇(010) (which keeps O of a plane of O₆). Such a face's bare levels may be far from a real surface's, and so may the line-up where the crystals hardly bond. The comparison with measurements didn't count these among its partly filled polar planes.", "warnings": ["Nothing tests whether the two crystals would react, or whether this interface could be grown. Other faces, endings or oxygen contents can give very different values."], "substrate": {"formula": "CdP2", "space_group": "Pna2_1", "lattice_lengths_A": [9.919, 5.402, 5.17], "face": "(100)", "cells_in_the_ending": 1, "outer_planes_before_relaxing": "Cd, P at 0.3 Å, P₂ at 1.5 Å, P at 2.7 Å", "hse06_gap_eV": 2.12, "r2scan_rvv10_gap_without_spin_orbit_coupling_eV": 1.6, "spin_orbit_coupling_included": true, "bare_ionisation_energy_eV": 5.07, "bare_electron_affinity_eV": 2.95}, "film": {"formula": "Y3TaO7", "space_group": "C222_1", "lattice_lengths_A": [7.451, 10.467, 7.424], "face": "(010)", "cells_in_the_ending": 1, "outer_planes_before_relaxing": "O, Y₂ at 1.3 Å, O₅ at 2.5 Å", "note": "The lattice lengths are the unstrained crystal's, and the bare levels the strained film's.", "hse06_gap_eV": 5.07, "r2scan_rvv10_gap_without_spin_orbit_coupling_eV": 4.06, "spin_orbit_coupling_included": true, "bare_ionisation_energy_eV": 7.08, "bare_electron_affinity_eV": 2.02}, "fit": "1 cell of Y₃TaO₇(010) on 2 of CdP₂(100), with [100] along [01-1], in 55.9 Å² and 136 atoms; the film is strained by +2.7% and −1.7% in the plane and −0.2% along its normal", "values": {"valence_offset_eV": -2.06, "conduction_offset_eV": 0.89, "work_of_separation_J_per_m2": 0.69, "shortest_distance_across_A": 2.15, "interface_dipole_eV": -0.04, "alignment": "straddling (type I), with the lower conduction edge in CdP₂ and the higher valence edge in CdP₂"}, "standard_errors": {}, "definitions": {"valence_offset_eV": "The film's valence edge less the substrate's.", "conduction_offset_eV": "The film's conduction edge less the substrate's.", "work_of_separation_J_per_m2": "The energy to part the interface into two relaxed slabs, with the film still strained.", "shortest_distance_across_A": "The shortest distance between an atom of the substrate and one of the film.", "interface_dipole_eV": "How far joining raises the film's levels against the substrate's, from where a common vacuum level puts them."}, "search": ["the learned potential PET-MAD, with D3's dispersion, relaxed 32 placings, and has a work of separation of 0.78 J/m² for this one", "CdP₂ ends, before relaxing and in one cell of its face, in Cd, P at 0.3 Å, P₂ at 1.5 Å, P at 2.7 Å", "Y₃TaO₇ ends, before relaxing and in one cell of its face, in O, Y₂ at 1.3 Å, O₅ at 2.5 Å", "Y₃TaO₇ is chiral, and the search may have laid it in either hand"], "other_endings": [], "bonding": "shortest distance across 2.15 Å (O–Cd, the film's atom first); contacts within 1.17 times their covalent radii and 0.7 Å of both atoms' shortest: O–Cd 1.8 per nm² at 2.15 Å, Y–P 3.6 per nm² at 3.16–3.46 Å", "structure": {"cell_A": [[5.17, 5.402, 0.0], [-5.17, 5.402, 0.0], [0.0, 0.0, 56.0]], "symbols": "Cd P P P P Cd Cd P P P P Cd Cd P P P P Cd Cd P P P P Cd Cd P P P P Cd Cd P P P P Cd Cd P P P P Cd Cd P P P P Cd O Y Y O O O O O O Y Y Ta Ta O O O O O O O Y Y Y Y O O O O O O O Y Y Ta Ta O O O O O O O Y Y Y Y O O O O O O O Y Y Ta Ta O O O O O O O Y Y Y Y O O O O O O O Y Y Ta Ta O O O O O O Y Y O", "substrate_atoms": 48, "positions_from_the_learned_potential_A": [[-2.38, 6.05, 7.46], [-0.65, 7.9, 7.17], [3.41, 3.84, 8.47], [0.71, 1.5, 8.62], [1.79, 3.02, 9.72], [0.01, 4.85, 10.07], [-2.58, 7.56, 11.96], [-0.79, 5.72, 12.29], [3.36, 4.18, 13.42], [0.77, 1.23, 13.54], [1.79, 5.08, 14.67], [0.0, 3.24, 15.0], [-2.58, 5.94, 16.92], [-0.79, 7.79, 17.25], [3.36, 3.93, 18.38], [0.77, 1.48, 18.5], [1.79, 3.02, 19.62], [0.0, 4.86, 19.96], [-2.55, 7.63, 21.86], [-0.74, 5.84, 22.16], [3.35, 4.15, 23.46], [0.86, 1.13, 23.34], [1.78, 5.08, 24.76], [-0.05, 3.17, 24.37], [2.79, 6.05, 7.46], [-0.65, 2.5, 7.17], [-1.76, 3.84, 8.47], [0.71, 6.9, 8.62], [1.79, 8.42, 9.72], [0.01, 10.25, 10.07], [2.59, 7.56, 11.96], [4.38, 5.72, 12.29], [-1.81, 4.18, 13.42], [0.77, 6.63, 13.54], [-3.38, 5.08, 14.67], [0.0, 8.64, 15.0], [2.59, 5.94, 16.92], [-0.79, 2.38, 17.25], [-1.81, 3.93, 18.38], [0.77, 6.88, 18.5], [1.79, 8.42, 19.62], [0.0, 10.26, 19.96], [2.61, 7.5, 21.85], [4.35, 5.64, 22.23], [-1.88, 4.29, 23.1], [0.83, 6.6, 23.53], [-3.14, 5.26, 24.64], [0.3, 8.81, 24.68], [-1.19, 7.85, 48.83], [-2.36, 6.73, 47.54], [-0.01, 8.97, 47.55], [-3.77, 5.15, 46.82], [1.43, 2.74, 46.47], [1.37, 7.56, 46.47], [-0.9, 5.34, 46.56], [3.7, 4.96, 46.57], [-1.19, 7.85, 45.92], [-2.37, 4.08, 45.3], [-0.01, 0.82, 45.3], [0.18, 6.51, 45.37], [2.61, 3.79, 45.37], [1.4, 5.15, 44.64], [3.87, 4.8, 44.01], [-1.07, 5.51, 44.0], [0.75, 7.62, 43.87], [2.06, 2.69, 43.87], [-1.19, 2.45, 44.21], [-3.77, 5.15, 43.94], [2.56, 6.44, 42.9], [0.24, 3.87, 42.9], [0.12, 9.3, 42.54], [-2.49, 6.4, 42.54], [1.4, 5.15, 41.54], [-1.19, 7.85, 41.43], [4.1, 5.71, 41.42], [-1.31, 4.6, 41.41], [1.78, 7.97, 41.38], [1.02, 2.33, 41.38], [-3.77, 5.15, 40.79], [0.25, 6.65, 40.09], [2.55, 3.65, 40.09], [-2.47, 3.81, 40.09], [0.09, 1.09, 40.1], [-1.19, 2.45, 39.41], [1.3, 2.08, 38.81], [1.5, 8.22, 38.81], [-1.77, 5.0, 38.74], [4.56, 5.3, 38.74], [1.4, 5.15, 38.74], [-1.19, 7.85, 38.64], [-0.02, 3.74, 37.66], [2.82, 6.56, 37.66], [-2.43, 6.63, 37.3], [0.06, 9.08, 37.3], [-1.18, 2.45, 36.32], [-3.77, 5.15, 36.21], [1.52, 3.01, 36.2], [1.28, 7.3, 36.19], [-0.81, 5.27, 36.16], [3.6, 5.03, 36.16], [-1.19, 7.86, 35.57], [-2.34, 3.95, 34.86], [-0.04, 0.95, 34.86], [0.11, 6.51, 34.87], [2.68, 3.79, 34.87], [1.4, 5.15, 34.19], [3.88, 4.79, 33.59], [-1.08, 5.52, 33.58], [0.82, 7.7, 33.52], [1.98, 2.6, 33.52], [-1.19, 2.45, 33.52], [-3.77, 5.15, 33.41], [2.61, 6.48, 32.41], [0.19, 3.83, 32.47], [0.17, 9.33, 32.06], [-2.54, 6.36, 32.07], [1.31, 5.19, 31.11], [-1.18, 7.85, 30.8], [4.07, 5.64, 30.85], [-1.45, 4.45, 31.11], [1.76, 7.97, 30.94], [1.0, 2.34, 31.0], [-3.78, 5.17, 30.32], [0.35, 6.62, 29.68], [2.48, 3.8, 29.85], [-2.49, 3.86, 29.6], [0.17, 1.09, 29.52], [-1.17, 2.48, 29.03], [1.38, 2.29, 28.46], [1.51, 8.14, 28.36], [-1.42, 5.08, 28.53], [4.56, 5.48, 28.14], [1.53, 5.22, 28.33], [0.04, 3.78, 27.52], [2.89, 6.67, 27.29], [-1.15, 2.66, 26.15]], "relaxed_positions_A": [[-2.38, 6.05, 7.46], [-0.65, 7.9, 7.17], [3.41, 3.84, 8.47], [0.71, 1.5, 8.62], [1.79, 3.02, 9.72], [0.01, 4.85, 10.07], [-2.58, 7.56, 11.96], [-0.79, 5.72, 12.29], [3.36, 4.18, 13.42], [0.77, 1.23, 13.54], [1.79, 5.08, 14.67], [0.0, 3.24, 15.0], [-2.58, 5.94, 16.92], [-0.79, 7.79, 17.25], [3.36, 3.93, 18.38], [0.77, 1.48, 18.5], [1.79, 3.02, 19.62], [0.0, 4.86, 19.96], [-2.54, 7.62, 21.86], [-0.75, 5.81, 22.18], [3.28, 4.16, 23.49], [0.83, 1.15, 23.33], [1.76, 5.14, 24.83], [-0.08, 3.19, 24.39], [2.79, 6.05, 7.46], [-0.65, 2.5, 7.17], [-1.76, 3.84, 8.47], [0.71, 6.9, 8.62], [1.79, 8.42, 9.72], [0.01, 10.25, 10.07], [2.59, 7.56, 11.96], [4.38, 5.72, 12.29], [-1.81, 4.18, 13.42], [0.77, 6.63, 13.54], [-3.38, 5.08, 14.67], [0.0, 8.64, 15.0], [2.59, 5.94, 16.92], [-0.79, 2.38, 17.25], [-1.81, 3.93, 18.38], [0.77, 6.88, 18.5], [1.79, 8.42, 19.62], [0.0, 10.26, 19.96], [2.56, 7.5, 21.88], [4.31, 5.61, 22.24], [-1.93, 4.3, 23.14], [0.79, 6.61, 23.57], [-3.18, 5.31, 24.68], [0.28, 8.85, 24.66], [-1.16, 7.87, 48.86], [-2.33, 6.75, 47.58], [0.02, 8.99, 47.59], [-3.74, 5.17, 46.86], [1.46, 2.76, 46.5], [1.4, 7.58, 46.5], [-0.87, 5.37, 46.6], [3.73, 4.98, 46.61], [-1.15, 7.87, 45.96], [-2.34, 4.1, 45.34], [0.02, 0.84, 45.34], [0.22, 6.53, 45.41], [2.65, 3.81, 45.41], [1.43, 5.17, 44.68], [3.9, 4.82, 44.04], [-1.04, 5.53, 44.04], [0.78, 7.64, 43.91], [2.09, 2.71, 43.91], [-1.15, 2.47, 44.24], [-3.74, 5.17, 43.98], [2.6, 6.46, 42.94], [0.27, 3.89, 42.94], [0.15, 9.32, 42.58], [-2.46, 6.43, 42.58], [1.43, 5.17, 41.58], [-1.15, 7.87, 41.47], [4.14, 5.73, 41.46], [-1.27, 4.62, 41.45], [1.81, 7.99, 41.42], [1.05, 2.35, 41.42], [-3.74, 5.17, 40.83], [0.28, 6.67, 40.13], [2.58, 3.67, 40.13], [-2.44, 3.83, 40.13], [0.13, 1.11, 40.13], [-1.15, 2.47, 39.45], [1.33, 2.11, 38.85], [1.53, 8.24, 38.84], [-1.74, 5.02, 38.78], [4.6, 5.33, 38.78], [1.43, 5.17, 38.78], [-1.15, 7.87, 38.68], [0.01, 3.77, 37.7], [2.85, 6.58, 37.7], [-2.4, 6.65, 37.34], [0.09, 9.1, 37.34], [-1.15, 2.47, 36.36], [-3.74, 5.17, 36.25], [1.55, 3.03, 36.24], [1.31, 7.32, 36.23], [-0.77, 5.29, 36.2], [3.63, 5.06, 36.2], [-1.15, 7.88, 35.61], [-2.3, 3.97, 34.9], [-0.01, 0.97, 34.9], [0.15, 6.53, 34.91], [2.71, 3.81, 34.91], [1.43, 5.17, 34.23], [3.91, 4.81, 33.62], [-1.05, 5.54, 33.62], [0.85, 7.72, 33.56], [2.01, 2.62, 33.56], [-1.15, 2.47, 33.56], [-3.74, 5.17, 33.45], [2.64, 6.5, 32.46], [0.22, 3.85, 32.52], [0.21, 9.36, 32.09], [-2.51, 6.38, 32.09], [1.35, 5.21, 31.17], [-1.15, 7.87, 30.86], [4.11, 5.67, 30.92], [-1.42, 4.46, 31.17], [1.79, 7.99, 30.99], [1.04, 2.36, 31.05], [-3.74, 5.2, 30.35], [0.4, 6.65, 29.73], [2.51, 3.82, 29.9], [-2.46, 3.87, 29.64], [0.2, 1.12, 29.57], [-1.14, 2.5, 29.08], [1.41, 2.31, 28.51], [1.54, 8.16, 28.42], [-1.39, 5.1, 28.58], [4.59, 5.49, 28.2], [1.57, 5.24, 28.39], [0.08, 3.81, 27.55], [2.93, 6.69, 27.33], [-1.09, 2.67, 26.22]], "largest_force_eV_per_A": 0.046}, "run_times": ["structure search with the learned potential PET-MAD and D3 (136 atoms): 258 s on 16 vCPUs (Intel Xeon).", "r²SCAN+rVV10 potentials and edges of a bulk crystal in our DFT code, 2 runs (12 to 22 atoms): 7 to 15 s each on 16 vCPUs (AMD EPYC).", "HSE06 band edges of a bulk crystal in our DFT code (12 atoms): 13 s on 16 vCPUs (AMD EPYC).", "HSE06 band edges of a bulk crystal in our DFT code (22 atoms): 13 s on 60 vCPUs (AMD EPYC).", "r²SCAN+rVV10 relaxation of a slab in our DFT code, 3 runs (48 to 136 atoms): 31 to 320 s each on 16 vCPUs (AMD EPYC, Intel Xeon).", "r²SCAN+rVV10 single point of a slab in our DFT code, 3 runs (48 to 136 atoms): 24 to 261 s each on 16 vCPUs (AMD EPYC, Intel Xeon)."]}